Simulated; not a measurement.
{"material": "P6₃/mmc ZrNi₃(10-10) on P-4m2 Ga₂AsP(100) [zincblende (110)]", "family": "metals on semiconductors and insulators", "design": {"substrate": "Ga2AsP", "film": "ZrNi3", "fit": 1}, "method": "One abrupt interface between two stoichiometric slabs in vacuum, at 0 K, with the film strained to the substrate. Indices are on the axes of each space group's standard setting. Each crystal was relaxed beforehand in r²SCAN+rVV10 in VASP. The learned potential PET-MAD ranked its faces and endings, and with D3 chose the arrangement, and but for magnetic metals and some other magnets set the film's thinning and inner displacements and each slab's far face, which DFT holds as they are. r²SCAN+rVV10 in our DFT code (PAW, 480 eV, dipole correction) relaxed up to 6 Å on each side of the interface, and the same atoms of each slab alone, for up to three pairs of endings. The values are those of the pair with the highest work of separation less the cost of its two cuts, which is the potential's less what the bare slabs gain in DFT. Band edges are those of the unstrained bulk crystals in HSE06, plus any spin–orbit shift from r²SCAN in VASP, lined up by the atoms' potentials in each slab's middle, and followed to the interface along any field there.", "check_against_measurements": {"summary": "The barriers were compared with published measurements on 249 pairs, whatever face was measured and with a pair's two barriers related by its measured gap, and were 0.45 eV off for electrons and 0.53 for holes (root mean square), with the largest misses on wide gaps. Their differences between two substrates under one metal beat predicting none, though for electrons only narrowly without the gaps of over 5 eV, but those between two metals on one substrate didn't: they were 0.44 eV off against 0.38, though 70% of those measured at 0.2 eV or more had the right sign. The works were compared with those of 62 pairs, mostly from liquid drops on ceramics or glass and then raised by 28% (the median by which the solid metals' calculated surface energies exceed their liquids' measured surface tensions), and were 0.76 J/m² too high on average, most of all on nitrides, SiC and diamond, and their differences were worse than predicting none (1.04 against 0.54 J/m²). The dipole is unchecked. Where two metals' barriers were calculated to differ by 0.65 eV or more, the measured difference was typically a third of that, so a ranking of metals is the calculation's, and may not hold in real contacts. The 25 electron barriers that were calculated at 0.6 eV or less, with 1.5 eV or more for holes, were 0.5 eV too low on average. About a fifth of the library was added after this comparison: most of its magnets, ordered alloys and semimetals, every crystal of over 24 atoms, and those with Pr, Nd or a noble gas. Eleven electron barriers with those metals, seven of them Cr's, were then 0.77 eV off, or 0.43 without Cr on BN, which was 2.2 eV too low. Three more were stopped unfinished.", "properties": {"electron barrier": {"bar": "missed, with an error in a change of substrate of 0.63 eV, against a bar of 0.40 and 1.31 for predicting no change", "least_change_taken_as_resolved": "0.65 eV"}, "hole barrier": {"bar": "missed, with an error in a change of substrate of 0.80 eV, against a bar of 0.40 and 1.71 for predicting no change", "least_change_taken_as_resolved": "0.8 eV"}}, "failed": {"a barrier's change between two metals on one substrate": "an error of 0.44 eV, against a bar of 0.40 and 0.38 for predicting no change", "work of separation": "an error in a change of 1.04 J/m², against a bar of 0.45 and 0.54 for predicting no change"}}, "known_limit": "Against measurements of liquid metals on crystals with a gap, this method's works of separation did worse than predicting no change. They are those of ideal, clean faces, and can be many times the measured ones, above all on diamond, SiC and nitrides.", "warnings": ["Under this face, Ga₂AsP's ordered cell has planes with unlike shares of As and P, where a random alloy's are alike. So its bare levels and the values belong to this ordering and ending, and needn't be the alloy's.", "Ga₂AsP is a small ordered cell, which stands for a crystal whose mixed atoms are usually disordered. Its gap and band edges may differ from a random one's by a few tenths of an eV.", "Nothing tests how far the two crystals would react in time, or whether this interface could be grown. Other faces, endings or oxygen contents can give very different values."], "caution": "Some of these results are doubtful; see the notes after them.", "substrate": {"formula": "Ga2AsP", "space_group": "P-4m2", "lattice_lengths_A": [3.912, 3.912, 5.561], "face": "(100)", "cells_in_the_ending": 1, "outer_planes_before_relaxing": "GaP, GaAs at 2.0 Å", "on_the_relaxed_bare_face": "each element's outermost atom lies at a depth of 0.0 Å for P, 0.5 Å for Ga and 2.1 Å for As", "hse06_gap_eV": 1.76, "r2scan_rvv10_gap_without_spin_orbit_coupling_eV": 1.45, "spin_orbit_coupling_included": true, "bare_ionisation_energy_eV": 5.4, "bare_electron_affinity_eV": 3.64}, "film": {"formula": "ZrNi3", "space_group": "P6_3/mmc", "lattice_lengths_A": [5.248, 5.248, 4.263], "face": "(10-10)", "cells_in_the_ending": 1, "outer_planes_before_relaxing": "Ni₂, ZrNi at 0.8 Å, ZrNi at 2.4 Å", "on_the_relaxed_bare_face": "each element's outermost atom lies at a depth of 0.0 Å for Ni and 0.9 Å for Zr", "note": "The lattice lengths are the unstrained crystal's, and the bare levels the strained film's.", "bare_work_function_eV": 4.95}, "fit": "4 cells of ZrNi₃(10-10) on 4 of Ga₂AsP(100), with [1-213] along [011], in 87.0 Å² and 192 atoms; the film is strained by +1.6% and −4.3% in the plane and +1.2% along its normal", "values": {"electron_barrier_eV": 0.98, "hole_barrier_eV": 0.78, "work_of_separation_J_per_m2": 2.75, "shortest_distance_across_A": 2.1, "interface_dipole_eV": 0.33}, "standard_errors": {}, "definitions": {"electron_barrier_eV": "The substrate's conduction edge less the Fermi level.", "hole_barrier_eV": "The Fermi level less the substrate's valence edge.", "work_of_separation_J_per_m2": "The energy to part the interface into two relaxed slabs, with the film still strained.", "shortest_distance_across_A": "The shortest distance between an atom of the substrate and one of the film.", "interface_dipole_eV": "How far joining raises the film's levels against the substrate's, from where a common vacuum level puts them."}, "search": ["the learned potential PET-MAD, with D3's dispersion, relaxed 32 placings of 4 pairs of endings, and has a work of separation of 2.85 J/m² for this one", "Ga₂AsP ends, before relaxing and in one cell of its face, in GaP, GaAs at 2.0 Å", "ZrNi₃ ends, before relaxing and in one cell of its face, in Ni₂, ZrNi at 0.8 Å, ZrNi at 2.4 Å", "Ga₂AsP's indices are on its ordered cell's axes, and its (100) is the (110) face of its parent zincblende"], "other_endings": ["in the same DFT with Ga₂AsP ending in GaAs, GaP at 2.0 Å, which ranks 0.24 J/m² behind: electron barrier 0.89 eV, hole barrier 0.87 eV, dipole +0.43 eV and work of separation 2.50 J/m², with a bare ionisation energy of 5.38 eV for Ga₂AsP and Ni–As nearest across (its joined cell's furthest atom, of As, moved 1.47 Å; less sure, for a rearranged joined cell and the start of a reaction or of mixing)", "in the same DFT with ZrNi₃ ending in ZrNi, Ni₂ at 0.8 Å, Ni₂ at 2.2 Å, ZrNi at 3.0 Å, which ranks 0.35 J/m² behind: electron barrier 0.99 eV, hole barrier 0.77 eV, dipole −0.73 eV and work of separation 2.35 J/m², with a bare work function of 3.90 eV for ZrNi₃ and Ni–P nearest across (its joined cell's furthest atom, of Ga, moved 1.65 Å; less sure, for a rearranged joined cell)"], "bonding": "shortest distance across 2.10 Å (Ni–P, the film's atom first); contacts within 1.17 times their covalent radii and 0.7 Å of both atoms' shortest: Ni–P 12.6 per nm² at 2.10–2.47 Å, Ni–Ga 16.1 per nm² at 2.25–2.78 Å, Zr–Ga 3.4 per nm² at 2.74–3.04 Å, Zr–P 3.4 per nm² at 2.77–2.81 Å", "structure": {"cell_A": [[3.912, 5.561, 0.0], [-11.737, 5.561, 0.0], [0.0, 0.0, 50.4]], "symbols": "Ga As Ga P Ga As Ga P Ga As Ga P Ga As Ga P Ga As Ga P Ga As Ga P Ga As Ga P Ga As Ga P Ga As Ga P Ga As Ga P Ga As Ga P Ga As Ga P Ga As Ga P Ga As Ga P Ga As Ga P Ga As Ga P Ga As Ga P Ga As Ga P Ga As Ga P Ga As Ga P Ga As Ga P Ga As Ga P Ga As Ga P Ga As Ga P Ni Ni Ni Zr Zr Ni Ni Ni Ni Ni Ni Zr Zr Ni Ni Ni Ni Ni Ni Zr Zr Ni Ni Ni Ni Ni Ni Zr Zr Ni Ni Ni Ni Ni Ni Zr Zr Ni Ni Ni Ni Ni Ni Zr Zr Ni Ni Ni Ni Ni Ni Zr Zr Ni Ni Ni Ni Ni Ni Zr Zr Ni Ni Ni Ni Ni Ni Zr Zr Ni Ni Ni Ni Ni Ni Zr Zr Ni Ni Ni Ni Ni Ni Zr Zr Ni Ni Ni Ni Ni Ni Zr Zr Ni Ni Ni", "substrate_atoms": 96, "positions_from_the_learned_potential_A": [[-5.87, 10.11, 8.08], [-7.82, 5.73, 7.35], [-7.82, 7.0, 9.47], [-5.86, 8.34, 9.62], [-5.86, 9.71, 11.57], [-7.82, 5.6, 11.51], [-7.82, 7.0, 13.49], [-5.87, 8.34, 13.49], [-5.87, 9.68, 15.45], [-7.82, 5.56, 15.45], [-7.82, 7.0, 17.41], [-5.87, 8.34, 17.41], [-5.87, 9.68, 19.36], [-7.82, 5.56, 19.36], [-7.82, 7.0, 21.32], [-5.87, 8.34, 21.32], [-5.87, 9.68, 23.27], [-7.82, 5.56, 23.27], [-7.84, 7.03, 25.21], [-5.86, 8.33, 25.2], [-5.82, 9.67, 27.12], [-7.82, 5.62, 27.18], [-7.27, 6.47, 29.41], [-5.83, 8.51, 29.17], [-5.87, 4.55, 8.08], [-3.91, 5.73, 7.35], [-3.91, 7.0, 9.47], [-5.86, 2.78, 9.62], [-5.86, 4.15, 11.57], [-3.91, 5.6, 11.51], [-3.91, 7.0, 13.49], [-1.96, 8.34, 13.49], [-5.87, 4.12, 15.45], [-3.91, 5.56, 15.45], [-3.91, 7.0, 17.41], [-1.96, 8.34, 17.41], [-5.87, 4.12, 19.36], [-3.91, 5.56, 19.36], [-3.91, 7.0, 21.32], [-1.96, 8.34, 21.32], [-5.87, 4.12, 23.27], [-3.91, 5.56, 23.27], [-3.89, 7.06, 25.14], [-1.92, 8.32, 25.18], [-5.89, 4.21, 26.99], [-3.89, 5.58, 27.02], [-4.09, 6.67, 29.1], [-5.72, 3.5, 29.23], [1.96, 4.55, 8.08], [0.0, 0.17, 7.35], [0.01, 1.43, 9.47], [-9.78, 8.34, 9.62], [1.96, 4.15, 11.57], [0.0, 0.04, 11.51], [0.0, 1.44, 13.49], [1.96, 2.78, 13.49], [1.96, 4.12, 15.45], [0.0, 0.0, 15.45], [0.0, 1.44, 17.41], [1.96, 2.78, 17.41], [1.96, 4.12, 19.36], [0.0, 0.0, 19.36], [0.0, 1.44, 21.32], [1.96, 2.78, 21.32], [1.96, 4.12, 23.27], [0.0, 0.0, 23.27], [-0.06, 1.41, 25.26], [1.89, 2.74, 25.21], [1.9, 3.95, 27.22], [-7.87, 10.94, 27.15], [3.53, 5.56, 29.5], [1.8, 2.7, 29.27], [-1.96, 4.55, 8.08], [0.0, 5.73, 7.35], [0.01, 7.0, 9.47], [-1.95, 2.78, 9.62], [-1.95, 4.15, 11.57], [0.0, 5.6, 11.51], [-0.0, 7.0, 13.49], [-1.96, 2.78, 13.49], [-1.96, 4.12, 15.45], [0.0, 5.56, 15.45], [-0.0, 7.0, 17.41], [-1.96, 2.78, 17.41], [-1.96, 4.12, 19.36], [0.0, 5.56, 19.36], [-0.0, 7.0, 21.32], [-1.96, 2.78, 21.32], [-1.96, 4.12, 23.27], [0.0, 5.56, 23.27], [0.04, 6.98, 25.24], [-1.95, 2.81, 25.32], [-1.92, 4.18, 27.32], [0.04, 5.61, 27.24], [-0.07, 7.19, 29.08], [-1.97, 3.33, 29.62], [-2.64, 3.45, 43.05], [-0.08, 4.16, 43.05], [-4.3, 5.2, 42.41], [-1.85, 5.89, 42.3], [1.08, 4.5, 40.83], [-1.36, 3.8, 40.67], [-3.0, 5.55, 39.96], [-0.7, 6.22, 39.96], [-0.21, 4.14, 38.55], [-2.52, 3.47, 38.55], [-1.85, 5.89, 37.83], [-4.3, 5.2, 37.71], [-1.36, 3.8, 36.21], [-3.81, 3.11, 36.09], [-0.56, 6.23, 35.35], [-3.16, 5.52, 35.35], [-2.66, 3.47, 33.93], [-0.08, 4.19, 33.9], [0.6, 6.53, 33.19], [-1.93, 5.99, 33.09], [1.28, 4.26, 31.49], [-1.37, 3.78, 31.7], [-2.96, 5.27, 30.68], [-0.6, 5.95, 30.96], [-8.51, 6.23, 43.05], [-5.95, 6.94, 43.05], [1.57, 2.42, 42.41], [-7.72, 8.67, 42.3], [-4.79, 7.28, 40.83], [-7.23, 6.59, 40.67], [-8.87, 8.33, 39.96], [-6.57, 9.0, 39.96], [-6.08, 6.92, 38.55], [-8.39, 6.25, 38.55], [-7.72, 8.67, 37.83], [1.57, 2.41, 37.71], [-7.23, 6.59, 36.21], [-9.68, 5.89, 36.09], [-6.42, 9.04, 35.37], [-8.98, 8.32, 35.42], [-8.49, 6.22, 33.92], [-5.98, 6.9, 33.95], [-5.26, 9.46, 33.29], [-7.69, 8.67, 33.09], [-4.76, 7.42, 31.64], [-7.15, 6.44, 31.76], [-8.04, 8.6, 30.26], [-6.1, 9.61, 31.02], [-3.62, 7.62, 43.05], [-4.97, 2.77, 43.05], [-5.27, 9.37, 42.41], [-6.74, 4.5, 42.3], [-3.81, 3.11, 40.83], [-2.34, 7.98, 40.67], [-7.89, 4.16, 39.96], [-5.59, 4.83, 39.96], [-5.1, 2.75, 38.55], [-3.5, 7.64, 38.55], [-6.74, 4.5, 37.83], [-5.28, 9.37, 37.71], [-2.34, 7.98, 36.21], [-4.79, 7.28, 36.09], [-5.47, 4.84, 35.34], [-8.01, 4.16, 35.38], [-3.72, 7.6, 34.02], [-4.91, 2.76, 34.0], [-4.35, 5.18, 33.18], [-6.73, 4.29, 33.01], [-3.95, 3.02, 31.57], [-2.39, 7.61, 30.64], [-7.67, 4.2, 30.47], [-5.43, 5.05, 30.69], [2.25, 4.84, 43.05], [-10.84, 5.55, 43.05], [0.6, 6.59, 42.41], [-0.87, 1.72, 42.3], [-9.68, 5.89, 40.83], [3.53, 5.2, 40.67], [-2.02, 1.38, 39.96], [0.27, 2.05, 39.96], [-10.97, 5.53, 38.55], [2.37, 4.86, 38.55], [-0.87, 1.72, 37.83], [0.59, 6.59, 37.71], [3.53, 5.2, 36.21], [1.08, 4.5, 36.09], [0.4, 2.08, 35.41], [-2.18, 1.36, 35.34], [2.24, 4.83, 33.94], [-10.8, 5.59, 33.92], [1.59, 2.45, 33.4], [-0.86, 1.74, 33.12], [-9.62, 6.46, 31.4], [3.63, 5.27, 31.73], [-2.17, 1.27, 30.76], [-0.06, 2.24, 30.26]], "relaxed_positions_A": [[-5.87, 10.11, 8.08], [-7.82, 5.73, 7.35], [-7.82, 7.0, 9.47], [-5.86, 8.34, 9.62], [-5.86, 9.71, 11.57], [-7.82, 5.6, 11.51], [-7.82, 7.0, 13.49], [-5.87, 8.34, 13.49], [-5.87, 9.68, 15.45], [-7.82, 5.56, 15.45], [-7.82, 7.0, 17.41], [-5.87, 8.34, 17.41], [-5.87, 9.68, 19.36], [-7.82, 5.56, 19.36], [-7.82, 7.0, 21.32], [-5.87, 8.34, 21.32], [-5.87, 9.68, 23.27], [-7.82, 5.56, 23.27], [-7.85, 7.03, 25.22], [-5.86, 8.33, 25.19], [-5.83, 9.63, 27.15], [-7.85, 5.6, 27.17], [-7.4, 6.51, 29.39], [-5.85, 8.42, 29.18], [-5.87, 4.55, 8.08], [-3.91, 5.73, 7.35], [-3.91, 7.0, 9.47], [-5.86, 2.78, 9.62], [-5.86, 4.15, 11.57], [-3.91, 5.6, 11.51], [-3.91, 7.0, 13.49], [-1.96, 8.34, 13.49], [-5.87, 4.12, 15.45], [-3.91, 5.56, 15.45], [-3.91, 7.0, 17.41], [-1.96, 8.34, 17.41], [-5.87, 4.12, 19.36], [-3.91, 5.56, 19.36], [-3.91, 7.0, 21.32], [-1.96, 8.34, 21.32], [-5.87, 4.12, 23.27], [-3.91, 5.56, 23.27], [-3.89, 7.05, 25.15], [-1.92, 8.32, 25.19], [-5.89, 4.21, 27.01], [-3.88, 5.57, 27.02], [-4.09, 6.64, 29.11], [-5.7, 3.57, 29.27], [1.96, 4.55, 8.08], [0.0, 0.17, 7.35], [0.01, 1.43, 9.47], [-9.78, 8.34, 9.62], [1.96, 4.15, 11.57], [0.0, 0.04, 11.51], [0.0, 1.44, 13.49], [1.96, 2.78, 13.49], [1.96, 4.12, 15.45], [0.0, 0.0, 15.45], [0.0, 1.44, 17.41], [1.96, 2.78, 17.41], [1.96, 4.12, 19.36], [0.0, 0.0, 19.36], [0.0, 1.44, 21.32], [1.96, 2.78, 21.32], [1.96, 4.12, 23.27], [0.0, 0.0, 23.27], [-0.06, 1.4, 25.27], [1.89, 2.74, 25.21], [1.88, 3.94, 27.23], [-7.88, 10.92, 27.16], [3.49, 5.58, 29.51], [1.8, 2.66, 29.28], [-1.96, 4.55, 8.08], [0.0, 5.73, 7.35], [0.01, 7.0, 9.47], [-1.95, 2.78, 9.62], [-1.95, 4.15, 11.57], [0.0, 5.6, 11.51], [0.0, 7.0, 13.49], [-1.96, 2.78, 13.49], [-1.96, 4.12, 15.45], [0.0, 5.56, 15.45], [0.0, 7.0, 17.41], [-1.96, 2.78, 17.41], [-1.96, 4.12, 19.36], [0.0, 5.56, 19.36], [0.0, 7.0, 21.32], [-1.96, 2.78, 21.32], [-1.96, 4.12, 23.27], [0.0, 5.56, 23.27], [0.04, 6.98, 25.24], [-1.95, 2.8, 25.31], [-1.92, 4.14, 27.33], [0.03, 5.61, 27.24], [-0.08, 7.17, 29.11], [-2.0, 3.35, 29.65], [-2.63, 3.47, 43.07], [-0.06, 4.18, 43.07], [-4.28, 5.22, 42.42], [-1.84, 5.91, 42.32], [1.1, 4.52, 40.85], [-1.35, 3.83, 40.68], [-2.99, 5.58, 39.98], [-0.69, 6.25, 39.98], [-0.2, 4.16, 38.57], [-2.51, 3.49, 38.57], [-1.84, 5.91, 37.85], [-4.28, 5.22, 37.73], [-1.35, 3.83, 36.23], [-3.8, 3.13, 36.11], [-0.55, 6.25, 35.36], [-3.15, 5.55, 35.36], [-2.66, 3.48, 33.94], [-0.06, 4.2, 33.92], [0.61, 6.57, 33.21], [-1.91, 5.99, 33.1], [1.3, 4.29, 31.48], [-1.35, 3.78, 31.7], [-2.95, 5.28, 30.72], [-0.59, 5.94, 30.98], [-8.5, 6.25, 43.07], [-5.93, 6.96, 43.07], [1.59, 2.44, 42.42], [-7.71, 8.69, 42.32], [-4.77, 7.3, 40.85], [-7.22, 6.61, 40.68], [-8.86, 8.36, 39.98], [-6.56, 9.03, 39.98], [-6.06, 6.95, 38.57], [-8.37, 6.27, 38.57], [-7.71, 8.69, 37.85], [1.58, 2.44, 37.73], [-7.22, 6.61, 36.23], [-9.66, 5.91, 36.11], [-6.41, 9.06, 35.38], [-8.97, 8.35, 35.43], [-8.48, 6.26, 33.94], [-5.94, 6.93, 33.96], [-5.25, 9.48, 33.3], [-7.67, 8.69, 33.08], [-4.69, 7.47, 31.66], [-7.13, 6.49, 31.76], [-8.06, 8.68, 30.26], [-6.07, 9.6, 30.99], [-3.61, 7.64, 43.07], [-4.95, 2.79, 43.07], [-5.26, 9.39, 42.42], [-6.73, 4.52, 42.32], [-3.79, 3.13, 40.85], [-2.33, 8.0, 40.68], [-7.88, 4.19, 39.98], [-5.58, 4.86, 39.98], [-5.09, 2.77, 38.57], [-3.48, 7.66, 38.57], [-6.73, 4.52, 37.85], [-5.26, 9.39, 37.73], [-2.33, 8.0, 36.23], [-4.77, 7.3, 36.11], [-5.45, 4.87, 35.35], [-8.0, 4.19, 35.39], [-3.69, 7.64, 34.04], [-4.91, 2.79, 34.01], [-4.33, 5.2, 33.18], [-6.73, 4.38, 33.04], [-3.97, 3.02, 31.57], [-2.38, 7.61, 30.59], [-7.6, 4.25, 30.51], [-5.4, 5.12, 30.7], [2.26, 4.86, 43.07], [-10.82, 5.57, 43.07], [0.61, 6.61, 42.42], [-0.86, 1.74, 42.32], [-9.66, 5.91, 40.85], [3.54, 5.22, 40.68], [-2.01, 1.41, 39.98], [0.29, 2.08, 39.98], [-10.95, 5.55, 38.57], [2.38, 4.88, 38.57], [-0.86, 1.74, 37.85], [0.61, 6.61, 37.73], [3.54, 5.22, 36.23], [1.09, 4.52, 36.11], [0.41, 2.1, 35.43], [-2.17, 1.38, 35.36], [2.25, 4.85, 33.94], [-10.77, 5.62, 33.94], [1.6, 2.48, 33.42], [-0.86, 1.76, 33.13], [-9.65, 6.46, 31.45], [3.67, 5.28, 31.74], [-2.15, 1.29, 30.78], [-0.05, 2.23, 30.29]], "largest_force_eV_per_A": 0.039}, "notes_on_the_results": {"warnings": ["The joined cell has rearranged, moving an atom of Ga in Ga₂AsP by 1.5 Å, and another search could end elsewhere.", "The crystals have begun to react or mix, and the values include that. These atoms have lost at least half of their shortest bonds to their own crystal, and are bonded to the other: 1 Ga of Ga₂AsP (from P to Ni)."]}, "run_times": ["structure search with the learned potential PET-MAD and D3 (192 atoms): 940 s on 16 vCPUs (AMD EPYC).", "r²SCAN+rVV10 potentials and edges of a bulk crystal in our DFT code (4 atoms): 7 s on 16 vCPUs (Intel Xeon).", "HSE06 band edges of a bulk crystal in our DFT code (4 atoms): 6 s on 16 vCPUs (AMD EPYC).", "r²SCAN+rVV10 relaxation of a slab in our DFT code, 7 runs (96 to 192 atoms): 130 to 1,931 s each on 16 vCPUs (AMD EPYC, Intel Xeon).", "r²SCAN+rVV10 single point of a slab in our DFT code, 3 runs (192 atoms): 593 to 790 s each on 60 vCPUs (Intel Xeon).", "r²SCAN+rVV10 single point of a slab in our DFT code, 4 runs (96 atoms): 223 to 333 s each on 16 vCPUs (AMD EPYC, Intel Xeon)."]}